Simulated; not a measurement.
{"property": "energy of slip along a plane", "host": "AlSb", "host_structure": "zinc-blende", "slip": "slip by 1/2[1 -1 0] on (1 1 0)", "series": ["The slip by 1/2[1 -1 0] on (1 1 0) in zinc-blende crystals", "Slip in zinc-blende AlSb"], "definition": "It's the generalised stacking-fault energy: the excess over the perfect crystal, for each unit of area, as the crystal above a plane slips on that below. Its highest value is the unstable fault energy, and isn't a dislocation's Peierls barrier. On the straight path the atoms and the cell relax only along the normal. Its second half mirrors its first. On the free path they also relax sideways, at right angles to the vector. No atom relaxes along the vector, and the plane keeps its smallest cell, so a lower route may exist.", "method": "r²SCAN, with plane waves and PAW, in a leaning periodic cell of 20 atoms with no vacuum, and one slip plane in its 22 Å. The learned potential PET-MAD mapped 165 shifts, up to 1.5 Å to either side of the straight path. Its lowest route gave the free path's starts. The plane waves faded out smoothly about a cutoff of 300 eV, with Gaussian smearing of 0.05 eV, and energies are taken to zero width. It was relaxed on 6×5×1 k-points, and its energy is on 11×8×1 (generalised). The DFT code's search for lower electronic states ran on each final structure, and included magnetic ones. HSE06, PBEsol and LDA repeated the highest points as single points on r²SCAN's structures, at 300, 300 and 300 eV. The structures were scaled by 0.997 for PBEsol and 0.989 for LDA, which brings the pure host to that functional's own volume. HSE06 took the coarser mesh, and its energies add r²SCAN's change from that to the finer one. There is no spin–orbit coupling, and no vibration or temperature. Neighbours are listed out to 3.26 Å, or to 1.22 times the nearest one's distance if that is more.", "known_errors": "The energy of slip hasn't been checked against measurements. Cells half as long again moved six curves' tops by 0.3% on average. A search on a wider grid, with about four times the points, found no lower unbroken path for any of 20 curves drawn at random.", "geometry_r2SCAN": {"vector_in_the_printed_cells_ang": [4.368, 0.0, 0.0], "its_length_ang": 4.368, "gap_between_the_atomic_planes_ang": 2.184}, "straight_path": {"highest_energy_mJ_per_m2": {"r2SCAN": 1314, "HSE06": 1327, "PBEsol": 1059, "LDA": 1098}, "agreement": "The methods agree on the sign. They span 268, or 22% of their mean size.", "its_share_of_the_vector": 0.5, "steepest_slope_r2SCAN_GPa": 9.88, "curve_r2SCAN": {"share_of_the_vector": [0.062, 0.125, 0.188, 0.25, 0.312, 0.375, 0.438, 0.5], "energy_mJ_per_m2": [26.5, 107, 243, 434, 676, 943, 1185, 1314], "restoring_stress_GPa": [1.95, 3.96, 6.03, 8.03, 9.56, 9.77, 7.24, 0.0], "expansion_along_the_normal_ang": [-0.01, -0.04, -0.08, -0.14, -0.2, -0.25, -0.3, -0.32], "gap_on_the_mesh_eV": [1.54, 1.46, 1.32, 1.09, 0.73, 0.32, 0.0, 0.0], "shortest_distance_across_the_plane_ang": ["Sb–Al 2.68", "Sb–Al 2.69", "Al–Sb 2.72", "Sb–Al 2.77", "Al–Sb 2.84", "Sb–Al 2.95", "Sb–Al 3.09", "Sb–Al 3.26"]}, "at_the_highest_point_r2SCAN": {"on_the_coarser_mesh_mJ_per_m2": 1300, "nearest_inequivalent_atoms": [{"element": "Sb", "height_ang": -5.3, "neighbours_ang": "3 Al at 2.674, 1 Al at 2.679", "bader_charge_e": -1.82}, {"element": "Al", "height_ang": -5.29, "neighbours_ang": "4 Sb at 2.675", "bader_charge_e": 1.83}, {"element": "Al", "height_ang": -3.11, "neighbours_ang": "4 Sb at 2.676", "bader_charge_e": 1.8}, {"element": "Sb", "height_ang": -3.11, "neighbours_ang": "4 Al at 2.674", "bader_charge_e": -1.8}, {"element": "Al", "height_ang": -0.93, "neighbours_ang": "3 Sb at 2.674, 2 Sb at 3.259", "bader_charge_e": 1.56}, {"element": "Sb", "height_ang": -0.93, "neighbours_ang": "3 Al at 2.675, 2 Al at 3.259", "bader_charge_e": -1.57}], "cell_ang": [[4.368, 0.0, 0.0], [0.0, 6.178, 0.0], [-2.184, 0.0, 21.521]], "atoms_ang": ["Al 2.184 3.089 1.258", "Sb 0.000 4.633 1.248", "Al 0.000 0.000 3.433", "Sb 2.184 1.544 3.444", "Al 2.184 3.089 5.627", "Sb 0.000 4.633 5.615", "Al 0.000 0.000 7.803", "Sb 2.184 1.544 7.812", "Al 2.184 3.089 9.993", "Sb 0.000 4.633 9.987", "Al 2.184 0.000 11.849", "Sb 0.000 1.544 11.855", "Al 0.000 3.089 14.039", "Sb 2.184 4.633 14.030", "Al 2.184 0.000 16.215", "Sb 0.000 1.544 16.228", "Al 0.000 3.089 18.409", "Sb 2.184 4.633 18.398", "Al 2.184 0.000 20.585", "Sb 0.000 1.544 20.594"]}}, "free_path": {"highest_energy_mJ_per_m2": {"r2SCAN": 1184, "HSE06": 1195, "PBEsol": 871, "LDA": 912}, "agreement": "The methods agree on the sign. They span 324, or 31% of their mean size.", "its_share_of_the_vector": 0.5, "curve_r2SCAN": {"share_of_the_vector": [0.062, 0.125, 0.188, 0.25, 0.312, 0.375, 0.438, 0.5, 0.562, 0.625, 0.688, 0.75, 0.812, 0.875, 0.938], "energy_mJ_per_m2": [26.5, 106, 239, 424, 652, 899, 1104, 1184, 1104, 899, 652, 424, 239, 106, 26.5], "restoring_stress_GPa": [1.95, 3.91, 5.86, 7.66, 8.94, 8.85, 5.2, 0.0, -5.2, -8.85, -8.94, -7.66, -5.86, -3.91, -1.95], "expansion_along_the_normal_ang": [-0.01, -0.03, -0.06, -0.1, -0.16, -0.23, -0.35, -0.45, -0.35, -0.23, -0.16, -0.1, -0.06, -0.03, -0.01], "move_to_the_side_ang": [0.01, 0.01, 0.0, 0.0, 0.0, 0.0, 0.01, 0.01, 0.01, 0.0, 0.0, 0.0, 0.0, 0.01, 0.01], "gap_on_the_mesh_eV": [1.54, 1.46, 1.34, 1.11, 0.74, 0.31, 0.0, 0.0, 0.0, 0.31, 0.74, 1.11, 1.34, 1.46, 1.54], "shortest_distance_across_the_plane_ang": ["Sb–Al 2.68", "Sb–Al 2.69", "Al–Sb 2.71", "Sb–Al 2.75", "Sb–Al 2.80", "Al–Sb 2.85", "Sb–Al 2.86", "Sb–Al 2.92", "Sb–Al 2.86", "Al–Sb 2.85", "Sb–Al 2.80", "Sb–Al 2.75", "Al–Sb 2.71", "Sb–Al 2.69", "Sb–Al 2.68"]}, "at_the_highest_point_r2SCAN": {"on_the_coarser_mesh_mJ_per_m2": 1177, "nearest_inequivalent_atoms": [{"element": "Al", "height_ang": -2.97, "neighbours_ang": "1 Sb at 2.663, 2 Sb at 2.669, 1 Sb at 2.675", "bader_charge_e": 1.8}, {"element": "Sb", "height_ang": -2.92, "neighbours_ang": "2 Al at 2.669, 1 Al at 2.680, 1 Al at 2.690", "bader_charge_e": -1.79}, {"element": "Sb", "height_ang": -0.77, "neighbours_ang": "1 Al at 2.675, 2 Al at 2.913, 2 Al at 2.920", "bader_charge_e": -1.41}, {"element": "Al", "height_ang": -0.52, "neighbours_ang": "1 Sb at 2.690, 2 Sb at 2.913, 2 Sb at 2.920", "bader_charge_e": 1.39}, {"element": "Al", "height_ang": 0.77, "neighbours_ang": "1 Sb at 2.689, 2 Sb at 2.914, 2 Sb at 2.920", "bader_charge_e": 1.39}, {"element": "Sb", "height_ang": 1.02, "neighbours_ang": "1 Al at 2.675, 2 Al at 2.914, 2 Al at 2.920", "bader_charge_e": -1.41}], "cell_ang": [[4.368, 0.0, 0.0], [0.0, 6.178, 0.0], [-2.184, 0.005, 21.394]], "atoms_ang": ["Al 2.184 3.120 1.331", "Sb 0.000 4.664 1.305", "Al 0.000 0.036 3.482", "Sb 2.184 1.578 3.521", "Al 2.184 3.133 5.706", "Sb 0.000 4.663 5.656", "Al 0.000 0.026 7.827", "Sb 2.184 1.559 7.875", "Al 2.184 2.775 10.275", "Sb 0.000 4.686 10.029", "Al 2.184 -0.315 11.570", "Sb 0.000 1.598 11.815", "Al 0.000 3.116 14.017", "Sb 2.184 4.649 13.969", "Al 2.184 0.043 16.139", "Sb 0.000 1.573 16.188", "Al 0.000 3.125 18.361", "Sb 2.184 4.668 18.324", "Al 2.184 0.035 20.511", "Sb 0.000 1.579 20.541"]}}, "perfect_crystal_r2SCAN": {"space_group": "F-43m (216)", "unstrained_cell_to_which_the_indices_refer": {"a_ang": 6.178, "b_ang": 6.178, "c_ang": 6.178, "alpha": 90.0, "beta": 90.0, "gamma": 90.0}, "bulk_modulus_at_fixed_shape_and_sites_GPa": 56, "unstrained_gap_eV": 1.5, "atoms": [{"element": "Al", "neighbours_ang": "4 Sb at 2.675", "bader_charge_e": 1.83}, {"element": "Sb", "neighbours_ang": "4 Al at 2.675", "bader_charge_e": -1.83}]}, "run_times": ["r²SCAN relaxation of the perfect crystal, in the DFT code (2 atoms): 8 s on 8 vCPUs (AMD EPYC).", "a search of paths of slip on the learned potential PET-MAD (12 atoms): 20 s on 16 vCPUs (AMD EPYC).", "r²SCAN single points of the perfect crystal, in the DFT code (20 atoms): 26 s on 8 vCPUs (AMD EPYC).", "r²SCAN relaxations and single points along a slip, in the DFT code, 3 runs (20 atoms): 81 to 673 s each on 16 vCPUs (AMD EPYC).", "HSE06 single points on r²SCAN's structures, in the DFT code (20 atoms): 1,217 s on 16 vCPUs (AMD EPYC).", "PBEsol search for the perfect crystal's volume, in the DFT code (2 atoms): 4 s on 8 vCPUs (AMD EPYC).", "PBEsol single points on r²SCAN's structures, in the DFT code (20 atoms): 58 s on 16 vCPUs (Intel Xeon 6975P-C).", "LDA search for the perfect crystal's volume, in the DFT code (2 atoms): 4 s on 8 vCPUs (AMD EPYC).", "LDA single points on r²SCAN's structures, in the DFT code (20 atoms): 59 s on 16 vCPUs (Intel Xeon 6975P-C)."]}